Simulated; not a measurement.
{"series": "Ordered monolayers: R–COOH → RCOO* + H*; bare anatase TiO₂(101); 3.45 molecules per nm²", "what_changes": "the tail", "about": "These values are gathered from the members' own records, and the series may have further members that aren't given here. A pair of members is compared in the methods that have both. The methods disagree on it if two put it in opposite orders, each by more than any stated margin, and it's otherwise too close to tell if one is within that margin. Signs are counted likewise. A percentage is null where the mean size is within the margin. Agreement between methods doesn't show that they're right.", "quantities": [{"quantity": "the energy of the equation, per molecule, in eV", "methods_and_checks": ["Plane-wave PAW DFT in VASP 6.6.1, at 0 K with no vibrations. rev-vdW-DF2 relaxed the structures, and r²SCAN+rVV10, optB88-vdW and BEEF-vdW are single points on those. These calculations missed our marks against measured monolayers, as their changes of work function are off by 69 to 87%, mostly too negative, and their energies are unchecked. A second, harder search of 55 random layers found a packing over 0.1 eV lower for 3 of them, by up to 0.3 eV (16%). It moved their changes of work function, which depend strongly on the packing, by about 0.14 eV (12%) on average, and by up to 1.6 eV."], "members": [{"member": "R = ethyl", "rev-vdW-DF2": -1.41, "r²SCAN+rVV10": -1.58, "optB88-vdW": -1.59, "BEEF-vdW": -1.02}, {"member": "R = butyl", "rev-vdW-DF2": -1.55, "r²SCAN+rVV10": -1.73, "optB88-vdW": -1.81, "BEEF-vdW": -1.08}, {"member": "R = 1H,1H,2H,2H-perfluorohexyl", "rev-vdW-DF2": -1.64, "r²SCAN+rVV10": -1.92, "optB88-vdW": -2.02, "BEEF-vdW": -1.36}, {"member": "R = pentafluorophenyl", "rev-vdW-DF2": -1.71, "r²SCAN+rVV10": -1.99, "optB88-vdW": -2.03, "BEEF-vdW": -1.31}, {"member": "R = phenyl", "rev-vdW-DF2": -1.55, "r²SCAN+rVV10": -1.76, "optB88-vdW": -1.81, "BEEF-vdW": -1.12}, {"member": "R = benzyl", "rev-vdW-DF2": -1.71, "r²SCAN+rVV10": -1.94, "optB88-vdW": -2.01, "BEEF-vdW": -1.21}, {"member": "R = octyl", "rev-vdW-DF2": -1.85, "r²SCAN+rVV10": -2.01, "optB88-vdW": -2.24, "BEEF-vdW": -1.45}, {"member": "R = 1H,1H,2H,2H-perfluorodecyl", "rev-vdW-DF2": -1.91, "r²SCAN+rVV10": -2.22, "optB88-vdW": -2.49, "BEEF-vdW": -1.78}, {"member": "R = 11-aminoundecyl", "rev-vdW-DF2": -2.19, "r²SCAN+rVV10": -2.34, "optB88-vdW": -2.69, "BEEF-vdW": -1.77}, {"member": "R = 11-hydroxyundecyl", "rev-vdW-DF2": -2.16, "r²SCAN+rVV10": -2.31, "optB88-vdW": -2.66, "BEEF-vdW": -1.74}, {"member": "R = undec-10-enyl", "rev-vdW-DF2": -2.06, "r²SCAN+rVV10": -2.23, "optB88-vdW": -2.53, "BEEF-vdW": -1.63}, {"member": "R = undecyl", "rev-vdW-DF2": -2.08, "r²SCAN+rVV10": -2.25, "optB88-vdW": -2.56, "BEEF-vdW": -1.58}, {"member": "R = 12,12,12-trifluorododecyl", "rev-vdW-DF2": -2.24, "r²SCAN+rVV10": -2.41, "optB88-vdW": -2.78, "BEEF-vdW": -1.88}, {"member": "R = biphenyl-4-yl", "note": "Protons moved as it relaxed. In each cell the molecules have given 1 to the face, where by the equation they give 2. The values are of the relaxed structure.", "rev-vdW-DF2": -1.87, "r²SCAN+rVV10": -2.01, "optB88-vdW": -2.24, "BEEF-vdW": -1.46}, {"member": "R = dodecyl", "rev-vdW-DF2": -2.17, "r²SCAN+rVV10": -2.34, "optB88-vdW": -2.69, "BEEF-vdW": -1.66}, {"member": "R = octadecyl", "rev-vdW-DF2": -2.71, "r²SCAN+rVV10": -2.88, "optB88-vdW": -3.45, "BEEF-vdW": -2.09}], "agreement": {"margin": 0.1, "all methods": {"on_each_member's_sign": {"agree": 16, "disagree": 0}, "on_each_pair's_order": {"agree": 84, "disagree": 3, "too_close_to_tell": 33}}, "r²SCAN+rVV10 against rev-vdW-DF2": {"on_each_member's_sign": {"agree": 16, "disagree": 0}, "on_each_pair's_order": {"agree": 91, "disagree": 0, "too_close_to_tell": 29}, "mean_difference": -0.194, "mean_absolute_difference_as_percent_of_the_mean_size": 10.1, "mean_absolute_difference_in_changes_between_members_as_percent_of_their_mean_size": 14.4}, "optB88-vdW against rev-vdW-DF2": {"on_each_member's_sign": {"agree": 16, "disagree": 0}, "on_each_pair's_order": {"agree": 99, "disagree": 0, "too_close_to_tell": 21}, "mean_difference": -0.424, "mean_absolute_difference_as_percent_of_the_mean_size": 22.0, "mean_absolute_difference_in_changes_between_members_as_percent_of_their_mean_size": 43.3}, "BEEF-vdW against rev-vdW-DF2": {"on_each_member's_sign": {"agree": 16, "disagree": 0}, "on_each_pair's_order": {"agree": 89, "disagree": 3, "too_close_to_tell": 28}, "mean_difference": 0.417, "mean_absolute_difference_as_percent_of_the_mean_size": 21.6, "mean_absolute_difference_in_changes_between_members_as_percent_of_their_mean_size": 29.5}}}, {"quantity": "the change of work function, in eV", "methods_and_checks": ["Plane-wave PAW DFT in VASP 6.6.1, at 0 K with no vibrations. rev-vdW-DF2 relaxed the structures, and r²SCAN+rVV10, optB88-vdW and BEEF-vdW are single points on those. These calculations missed our marks against measured monolayers, as their changes of work function are off by 69 to 87%, mostly too negative, and their energies are unchecked. A second, harder search of 55 random layers found a packing over 0.1 eV lower for 3 of them, by up to 0.3 eV (16%). It moved their changes of work function, which depend strongly on the packing, by about 0.14 eV (12%) on average, and by up to 1.6 eV."], "members": [{"member": "R = ethyl", "rev-vdW-DF2": -1.39, "r²SCAN+rVV10": -1.37, "optB88-vdW": -1.38, "BEEF-vdW": -1.29}, {"member": "R = butyl", "rev-vdW-DF2": -1.27, "r²SCAN+rVV10": -1.26, "optB88-vdW": -1.27, "BEEF-vdW": -1.2}, {"member": "R = 1H,1H,2H,2H-perfluorohexyl", "rev-vdW-DF2": 0.6, "r²SCAN+rVV10": 0.64, "optB88-vdW": 0.62, "BEEF-vdW": 0.72}, {"member": "R = pentafluorophenyl", "rev-vdW-DF2": -0.01, "r²SCAN+rVV10": 0.0, "optB88-vdW": 0.0, "BEEF-vdW": 0.1}, {"member": "R = phenyl", "rev-vdW-DF2": -1.54, "r²SCAN+rVV10": -1.52, "optB88-vdW": -1.54, "BEEF-vdW": -1.46}, {"member": "R = benzyl", "rev-vdW-DF2": -1.15, "r²SCAN+rVV10": -1.14, "optB88-vdW": -1.15, "BEEF-vdW": -1.07}, {"member": "R = octyl", "rev-vdW-DF2": -1.24, "r²SCAN+rVV10": -1.22, "optB88-vdW": -1.23, "BEEF-vdW": -1.15}, {"member": "R = 1H,1H,2H,2H-perfluorodecyl", "rev-vdW-DF2": 0.53, "r²SCAN+rVV10": 0.57, "optB88-vdW": 0.55, "BEEF-vdW": 0.65}, {"member": "R = 11-aminoundecyl", "rev-vdW-DF2": -1.08, "r²SCAN+rVV10": -1.07, "optB88-vdW": -1.07, "BEEF-vdW": -0.99}, {"member": "R = 11-hydroxyundecyl", "rev-vdW-DF2": -2.17, "r²SCAN+rVV10": -2.16, "optB88-vdW": -2.16, "BEEF-vdW": -2.06}, {"member": "R = undec-10-enyl", "rev-vdW-DF2": -0.99, "r²SCAN+rVV10": -0.96, "optB88-vdW": -0.99, "BEEF-vdW": -0.9}, {"member": "R = undecyl", "rev-vdW-DF2": -1.06, "r²SCAN+rVV10": -1.04, "optB88-vdW": -1.05, "BEEF-vdW": -0.98}, {"member": "R = 12,12,12-trifluorododecyl", "rev-vdW-DF2": -0.36, "r²SCAN+rVV10": -0.33, "optB88-vdW": -0.35, "BEEF-vdW": -0.26}, {"member": "R = biphenyl-4-yl", "note": "Protons moved as it relaxed. In each cell the molecules have given 1 to the face, where by the equation they give 2. The values are of the relaxed structure.", "rev-vdW-DF2": -1.81, "r²SCAN+rVV10": -1.81, "optB88-vdW": -1.82, "BEEF-vdW": -1.76}, {"member": "R = dodecyl", "rev-vdW-DF2": -1.15, "r²SCAN+rVV10": -1.13, "optB88-vdW": -1.14, "BEEF-vdW": -1.07}, {"member": "R = octadecyl", "rev-vdW-DF2": -1.15, "r²SCAN+rVV10": -1.12, "optB88-vdW": -1.14, "BEEF-vdW": -1.05}], "agreement": {"margin": 0.3, "all methods": {"on_each_member's_sign": {"agree": 14, "disagree": 0, "too_close_to_tell": 2}, "on_each_pair's_order": {"agree": 80, "disagree": 0, "too_close_to_tell": 40}}, "r²SCAN+rVV10 against rev-vdW-DF2": {"on_each_member's_sign": {"agree": 15, "disagree": 0, "too_close_to_tell": 1}, "on_each_pair's_order": {"agree": 81, "disagree": 0, "too_close_to_tell": 39}, "mean_difference": 0.02, "mean_absolute_difference_as_percent_of_the_mean_size": 1.8, "mean_absolute_difference_in_changes_between_members_as_percent_of_their_mean_size": 1.6}, "optB88-vdW against rev-vdW-DF2": {"on_each_member's_sign": {"agree": 15, "disagree": 0, "too_close_to_tell": 1}, "on_each_pair's_order": {"agree": 82, "disagree": 0, "too_close_to_tell": 38}, "mean_difference": 0.0075, "mean_absolute_difference_as_percent_of_the_mean_size": 0.8, "mean_absolute_difference_in_changes_between_members_as_percent_of_their_mean_size": 1.0}, "BEEF-vdW against rev-vdW-DF2": {"on_each_member's_sign": {"agree": 14, "disagree": 0, "too_close_to_tell": 2}, "on_each_pair's_order": {"agree": 80, "disagree": 0, "too_close_to_tell": 40}, "mean_difference": 0.0919, "mean_absolute_difference_as_percent_of_the_mean_size": 8.4, "mean_absolute_difference_in_changes_between_members_as_percent_of_their_mean_size": 2.5}}}]}